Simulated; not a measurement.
{"series": "Adsorption of the hydrogen halides on amorphous HfO₂ with 6.7 OH per nm², beyond DFT", "what_changes": "the halogen", "about": "These values are gathered from the members' own records, and the series may have further members that aren't given here. A pair of members is compared in the methods that have both. The methods disagree on it if two put it in opposite orders, each by more than any stated margin, and it's otherwise too close to tell if one is within that margin. Signs are counted likewise. A percentage is null where the mean size is within the margin. Agreement between methods doesn't show that they're right.", "quantities": [{"quantity": "adsorption energy, in eV", "methods_and_checks": ["Plane-wave PAW DFT, with one adsorbate in a periodic slab's cell. A learned potential proposed the poses, r²SCAN+rVV10 relaxed the best, and the other functionals took its lowest structure, which they relaxed again on metals and left as it was elsewhere, so another form may be lower in them. Each value is for the lowest structure found in which the adsorbate stays whole, counted from the clean slab and the free adsorbate, and is negative for binding. A member that reacted in every start, or in effect in its lowest structure, is missing. Reactions weren't searched for and no barrier was calculated, so a member with no remark on a lower product may be only metastable too. Members can also differ in their cell, as each one's coverage shows, and unlike surfaces in their slab's thickness and in how fully they're ended. The methods beyond DFT are single points on r²SCAN+rVV10's structures. The RPA takes the whole slab and PBEsol's orbitals, and rSE adds renormalised single excitations. A CCSD(T)-corrected value is RPA+rSE's on the slab, or failing that r²SCAN+rVV10's, plus CCSD(T)'s difference from it on a capped cluster."], "members": [{"member": "HF", "note": "0.8 per nm²; H bonded to the surface's O at 1.25 Å, hydrogen-bonded, with 1 F–H bond much stretched; the search also met a lower product of a reaction, at -1.55 eV in r²SCAN+rVV10; in r²SCAN+rVV10 its class is unchecked against measurements; its own record has a doubt; in RPA+rSE its class is unchecked against measurements", "RPA+rSE": -0.85, "RPA": -0.72, "r²SCAN+rVV10": -0.97, "rev-vdW-DF2": -0.91, "RPBE-D3": -0.76, "HSE06-D3": -0.95, "ωB97M-V": -0.81}, {"member": "HCl", "note": "0.8 per nm²; hydrogen-bonded; the search also met a lower product of a reaction, at -1.62 eV in r²SCAN+rVV10; in r²SCAN+rVV10 its class is unchecked against measurements; in RPA+rSE its class is unchecked against measurements", "RPA+rSE": -0.44, "RPA": -0.33, "r²SCAN+rVV10": -0.58, "rev-vdW-DF2": -0.53, "RPBE-D3": -0.58, "HSE06-D3": -0.59, "ωB97M-V": -0.43}, {"member": "HBr", "note": "0.8 per nm²; Br partly bonded to the surface's Hf at 3.46 Å, reaching below the outermost atoms; the search also met a lower product of a reaction, at -1.47 eV in r²SCAN+rVV10; in r²SCAN+rVV10 its class is unchecked against measurements; in RPA+rSE its class is unchecked against measurements", "RPA+rSE": -0.43, "RPA": -0.33, "r²SCAN+rVV10": -0.44, "rev-vdW-DF2": -0.36, "RPBE-D3": -0.39, "HSE06-D3": -0.51, "ωB97M-V": -0.48}], "agreement": {"margin": 0.05, "all methods": {"on_each_member's_sign": {"agree": 3, "disagree": 0}, "on_each_pair's_order": {"agree": 2, "disagree": 0, "too_close_to_tell": 1}}, "RPA against RPA+rSE": {"on_each_member's_sign": {"agree": 3, "disagree": 0}, "on_each_pair's_order": {"agree": 2, "disagree": 0, "too_close_to_tell": 1}, "mean_difference": 0.113, "mean_absolute_difference_as_percent_of_the_mean_size": 19.8, "mean_absolute_difference_in_changes_between_members_as_percent_of_their_mean_size": 7.1}, "r²SCAN+rVV10 against RPA+rSE": {"on_each_member's_sign": {"agree": 3, "disagree": 0}, "on_each_pair's_order": {"agree": 2, "disagree": 0, "too_close_to_tell": 1}, "mean_difference": -0.09, "mean_absolute_difference_as_percent_of_the_mean_size": 15.7, "mean_absolute_difference_in_changes_between_members_as_percent_of_their_mean_size": 31.0}, "rev-vdW-DF2 against RPA+rSE": {"on_each_member's_sign": {"agree": 3, "disagree": 0}, "on_each_pair's_order": {"agree": 2, "disagree": 0, "too_close_to_tell": 1}, "mean_difference": -0.0267, "mean_absolute_difference_as_percent_of_the_mean_size": 12.8, "mean_absolute_difference_in_changes_between_members_as_percent_of_their_mean_size": 38.1}, "RPBE-D3 against RPA+rSE": {"on_each_member's_sign": {"agree": 3, "disagree": 0}, "on_each_pair's_order": {"agree": 2, "disagree": 0, "too_close_to_tell": 1}, "mean_difference": -0.00333, "mean_absolute_difference_as_percent_of_the_mean_size": 15.7, "mean_absolute_difference_in_changes_between_members_as_percent_of_their_mean_size": 54.8}, "HSE06-D3 against RPA+rSE": {"on_each_member's_sign": {"agree": 3, "disagree": 0}, "on_each_pair's_order": {"agree": 2, "disagree": 0, "too_close_to_tell": 1}, "mean_difference": -0.11, "mean_absolute_difference_as_percent_of_the_mean_size": 19.2, "mean_absolute_difference_in_changes_between_members_as_percent_of_their_mean_size": 16.7}, "ωB97M-V against RPA+rSE": {"on_each_member's_sign": {"agree": 3, "disagree": 0}, "on_each_pair's_order": {"agree": 2, "disagree": 0, "too_close_to_tell": 1}, "mean_difference": 0.0, "mean_absolute_difference_as_percent_of_the_mean_size": 5.8, "mean_absolute_difference_in_changes_between_members_as_percent_of_their_mean_size": 21.4}}}]}